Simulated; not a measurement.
{"reaction": "NbCp(CO)3 + CH3CH2I → Nb(C2H5)CpI(CO)3", "what": "Oxidative addition in the gas: the metal inserts into the C–I bond of CH3CH2I.", "abbreviations": {"Cp": "cyclopentadienyl, C5H5"}, "about": "One reaction of two uncharged molecules in the gas. The first is a precursor for atomic layer or chemical vapour deposition, a fragment of one or the product of its earlier exchanges, and the other a co-reactant, etchant, by-product or radical that it may meet. Such reactions run where doses overlap, and are only analogues of those on a surface. The reaction was listed by rule, so the same pair may react faster in another way, and its molecules may never have been made. Each is taken as a monomer, though some, such as BH3 and many of Al's, dimerise. Formulas show which atoms are joined, and no multiple bonds.", "method": {"program": "PySCF 2.15.1, in Gaussian basis sets with density fitting. Elements beyond Kr have scalar-relativistic core potentials, and lighter ones no relativity.", "search": "The learned potential OrbMol-v2 searched each molecule's shapes, conformers and spins. It sought the path from random guesses with the bonds half made, and by drawing the free molecules together, and followed each saddle down on both sides. Isomers of one complex are taken to interconvert freely.", "structures": "The lowest few forms of each molecule and the lowest path's saddles were relaxed in ωB97X-D3(BJ), in def2-TZVP with def2-SVP on C and H. So were that path's intermediates, and the reactants' complex and the deepest one where the potential binds them by over 34 kJ/mol, in one whole spin. That functional also gave the harmonic vibrations (by finite differences), the dipoles, the Mayer bond orders and the Hirshfeld charges, whose free atoms are spherical, spin-restricted Hartree–Fock ones.", "energies": "Single points on those structures in def2-TZVPD, with no counterpoise correction. ωB97M-V is the main method, and each molecule has the spin that is lowest in it. Open shells are unrestricted, and so is a singlet saddle, pair's complex or molecule with a partly filled d shell, where ωB97X-D3(BJ) finds that lower. Those states were tested for stability only in that functional, from which the others start. The d⁰ molecules of Cr, Ru and Os were tested too, unless a doubt says otherwise, but are taken as open shells only where all four functionals prefer that by 8 kJ/mol or more, since exact exchange favours it. Other singlet molecules are restricted and untested. r²SCAN has no exact exchange, and usually puts barriers too low. Spin–orbit coupling is left out, but for the levels of free O, OH and halogen atoms, which are from separate first-order PBE0 runs in our DFT code.", "thermal_terms": "Ideal gases at 1 bar, of rigid rotors with unscaled harmonic vibrations, each in one conformer. The entropy of modes under about 100 cm⁻¹ is damped by Grimme's formula. All the methods share these terms.", "rates": "Transition-state theory from the free reactants over each saddle, with Eckart's tunnelling. That is in series with their meeting, as hard spheres 5 Å across, and with the products' parting, by detailed balance with such a meeting (or for a single product, with its falling apart at kT/h). They're forward rates, in the limit of high pressure, with any complex in a steady state. An error of 10 kJ/mol changes one eightfold at 300 °C. The shared entropies' error can be tenfold too, and isn't in the spread."}, "known_errors": ["Against measurements on small molecules, ωB97M-V missed three of our five marks. Its reaction enthalpies are off by 7 kJ/mol on average (8%) in 27 cases with no transition metal, which passed, and by 20 (24%) in 14 with one, which missed. Its 16 rates of abstraction are off threefold on average, which passed. Its 12 other rates are off twentyfold, and their changes between like cases by 106%, which missed. The worst are its only two of transition metals: Ti(NMe2)4 with NH3 is ten million times too slow, for no known reason, and Fe(CO)4 with H2, which changes spin, 20,000 times too fast. Its 20 activation energies are off by 7 kJ/mol (42%), which missed. In that order CCSD(T), which lacks that Ti case, is off by 6%, 16%, elevenfold, eightfold and 21%. Four more cases have no calculated rate. Nearly all the rates are of silanes and germanes, and none is of Mo, W, Ru, Rh or Ir, nor of an exchange between centres, a silylation, an addition to an oxo or a transfer of O.", "In 47 random cases with a rate, most of them small, a separate search from other random starts gave one over ten times higher in 1 (2%), by 300,000 times, and over ten times lower in 2.", "DFT refines only the potential's lowest saddle for a stage, unless that fails. "], "molecules": {"NbCp(CO)3": {"spin": "singlet", "other_spins_over_it_kJ_mol": {"triplet": {"ωB97M-V": 7.8, "PW6B95-D3(BJ)": 19.2, "PBE0-D3(BJ)": 12.1, "r²SCAN-D4": 11.9}}, "charges_e": ["Nb +0.40"], "dipole_D": 3.95, "symmetry_number": 1}, "CH3CH2I": {"spin": "singlet", "reacting_bonds": ["C–I 2.13 Å, order 1.03"], "charges_e": ["C -0.08"], "dipole_D": 1.91, "symmetry_number": 1}, "Nb(C2H5)CpI(CO)3": {"search": "This form is from a further search, which made its ligands change places. It's 18 kJ/mol under the first search's in ωB97M-V, from which the path was sought.", "spin": "singlet", "reacting_bonds": ["Nb–C 2.37 Å, order 0.92", "Nb–I 2.84 Å, order 0.98"], "charges_e": ["Nb +0.39"], "dipole_D": 5.41, "symmetry_number": 1}}, "the_parted_bond_in_the_product": "C–I 3.38 Å, order 0.00", "reaction_enthalpy_at_298_K_kJ_mol": {"ωB97M-V": -172.4, "PW6B95-D3(BJ)": -158.6, "PBE0-D3(BJ)": -149.5, "r²SCAN-D4": -139.4, "range": "33.0 kJ/mol, 21% of their mean size", "signs": "agree"}, "of_which_zero_point_kJ_mol": 5.5, "reaction_entropy_at_298_K_J_mol_K": -185.1, "ωB97M-V_reaction_free_energy_at_1_bar_kJ_mol": {"100 °C": -102.8, "200 °C": -83.8, "300 °C": -65.0, "400 °C": -46.3}, "paths": [{"whole_spin": "singlet", "tries": 176, "path": "The lowest found. A lower one may exist.", "stages": [{"imaginary_mode_cm-1": "466i", "enthalpy_over_the_free_reactants_at_298_K_kJ_mol": {"ωB97M-V": 29.3, "PW6B95-D3(BJ)": 2.8, "PBE0-D3(BJ)": 8.1, "r²SCAN-D4": -0.7, "range": "30.0 kJ/mol, 293% of their mean size", "signs": "too near zero to tell"}, "of_which_zero_point_kJ_mol": -0.1, "entropy_at_298_K_J_mol_K": -185.1, "parting": ["C–I 2.63 Å, order 0.50"], "forming": ["Nb–C 3.18 Å, order 0.32", "Nb–I 2.86 Å, order 0.77"], "charge_on_the_first_reactants_atoms_e": -0.05, "structure_Å": "Nb 0.00 0.00 0.00; C 1.18 1.74 1.02; H 2.24 1.89 0.82; C 0.10 2.32 0.29; H 0.19 2.98 -0.57; C -1.12 1.92 0.91; H -2.13 2.21 0.61; C -0.79 1.12 2.03; H -1.50 0.64 2.70; C 0.62 0.99 2.10; H 1.17 0.44 2.86; C -1.35 -0.02 -1.60; O -2.07 0.02 -2.49; C 1.22 0.20 -1.63; O 1.91 0.30 -2.55; C 1.43 -1.50 0.30; O 2.25 -2.28 0.48; C -0.25 -4.18 -0.86; H -1.06 -4.72 -0.35; H 0.63 -4.15 -0.21; H 0.03 -4.75 -1.77; C -0.67 -2.82 -1.32; H -1.67 -2.72 -1.74; H 0.08 -2.29 -1.90; I -1.75 -2.06 0.95"}], "lowest_complexes_found": [{"what": "the reactants' complex", "enthalpy_over_the_free_reactants_at_298_K_kJ_mol": {"ωB97M-V": -96.7, "PW6B95-D3(BJ)": -107.4, "PBE0-D3(BJ)": -110.5, "r²SCAN-D4": -105.2, "range": "13.8 kJ/mol, 13% of their mean size", "signs": "agree"}, "entropy_at_298_K_J_mol_K": -178.4, "parting": ["C–I 2.14 Å, order 0.98"], "forming": ["Nb–C 4.01 Å, order 0.00", "Nb–I 2.81 Å, order 0.61"], "charge_on_the_first_reactants_atoms_e": -0.23}]}], "rates": {"°C": [100, 200, 300, 400], "log10_rate_constant_cm3_per_molecule_and_s": {"ωB97M-V": [-20.2, -19.2, -18.6, -18.1], "PW6B95-D3(BJ)": [-16.5, -16.3, -16.2, -16.0], "PBE0-D3(BJ)": [-17.2, -16.9, -16.6, -16.4], "r²SCAN-D4": [-16.1, -16.0, -15.9, -15.8], "range": [4.1, 3.2, 2.7, 2.3]}, "ωB97M-V_log10_chance_per_collision": [-10.6, -9.6, -9.0, -8.6], "ωB97M-V_limited_at_300_°C_by": "a saddle", "ωB97M-V_tunnelling_factor_at_the_highest_saddle": [1.1, 1.1, 1.1, 1.0]}, "doubts": ["A single product has to lose its energy in collisions, so at a reactor's low pressure the rate can be far lower, or the product may fall apart in another way.", "Only side-on paths were sought, and none by attack on the carbon's back or by radicals."], "run_times": ["search over shapes, conformers and spins, with the learned potential OrbMol-v2, 2 runs (8 to 17 atoms): 19 to 246 s each on 4 vCPUs (AMD EPYC).", "ωB97X-D3(BJ) relaxations and vibrations, and single points in four functionals, in PySCF, 4 runs (17 to 25 atoms): 5,937 to 20,565 s each on 16 vCPUs (AMD EPYC, Intel Xeon).", "ωB97X-D3(BJ) relaxations and vibrations, and single points in four functionals, in PySCF (8 atoms): 100 s on 4 vCPUs (AMD EPYC).", "search over shapes, conformers and spins, with the learned potential OrbMol-v2 (25 atoms): 459 s on 16 vCPUs (AMD EPYC).", "search for a reaction's path, with the learned potential OrbMol-v2, 2 runs (25 atoms): 1,173 to 1,762 s each on 16 vCPUs (AMD EPYC).", "ωB97X-D3(BJ) saddle search and vibrations, and single points in four functionals, in PySCF (25 atoms): 5,522 s on 16 vCPUs (AMD EPYC).", "ωB97X-D3(BJ) relaxation of a complex, its vibrations, and single points in four functionals, in PySCF (25 atoms): 6,604 s on 16 vCPUs (Intel Xeon).", "search for forms with the ligands in other places, with the learned potential OrbMol-v2 (25 atoms): 91 s on 4 vCPUs (AMD EPYC)."]}